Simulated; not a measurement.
{"reaction": "Ta(CH3)3Cl2 + SiCl(CH3)3 → Ta(CH3)2Cl3 + Si(CH3)4", "what": "Exchange of ligands in the gas: CH3 on Ta changes places with Cl on the Si of SiCl(CH3)3.", "about": "One reaction of two uncharged molecules in the gas. The first is a precursor for atomic layer or chemical vapour deposition, a fragment of one or the product of its earlier exchanges, and the other a co-reactant, etchant, by-product or radical that it may meet. Such reactions run where doses overlap, and are only analogues of those on a surface. The reaction was listed by rule, so the same pair may react faster in another way, and its molecules may never have been made. Each is taken as a monomer, though some, such as BH3 and many of Al's, dimerise. Formulas show which atoms are joined, and no multiple bonds.", "method": {"program": "PySCF 2.15.1, in Gaussian basis sets with density fitting. Elements beyond Kr have scalar-relativistic core potentials, and lighter ones no relativity.", "search": "The learned potential OrbMol-v2 searched each molecule's shapes, conformers and spins. It sought the path from random guesses with the bonds half made, and by drawing the free molecules together, and followed each saddle down on both sides. Isomers of one complex are taken to interconvert freely.", "structures": "The lowest few forms of each molecule and the lowest path's saddles were relaxed in ωB97X-D3(BJ), in def2-TZVP with def2-SVP on C and H. So were that path's intermediates, and the reactants' complex and the deepest one where the potential binds them by over 34 kJ/mol, in one whole spin. That functional also gave the harmonic vibrations (by finite differences), the dipoles, the Mayer bond orders and the Hirshfeld charges, whose free atoms are spherical, spin-restricted Hartree–Fock ones.", "energies": "Single points on those structures in def2-TZVPD, with no counterpoise correction. ωB97M-V is the main method, and each molecule has the spin that is lowest in it. Open shells are unrestricted, and so is a singlet saddle, pair's complex or molecule with a partly filled d shell, where ωB97X-D3(BJ) finds that lower. Those states were tested for stability only in that functional, from which the others start. The d⁰ molecules of Cr, Ru and Os were tested too, unless a doubt says otherwise, but are taken as open shells only where all four functionals prefer that by 8 kJ/mol or more, since exact exchange favours it. Other singlet molecules are restricted and untested. r²SCAN has no exact exchange, and usually puts barriers too low. Spin–orbit coupling is left out, but for the levels of free O, OH and halogen atoms, which are from separate first-order PBE0 runs in our DFT code.", "CCSD(T)": "On restricted Hartree–Fock orbitals with a frozen core, in def2-TZVPP, plus MP2's change on going to def2-QZVPP. It isn't extrapolated to a complete basis. Transition metals' outer s and p shells, and the d shells of Ga to Br and In to I, are correlated in these valence bases with no counterpoise correction, which overbinds their saddles and complexes (by up to 26 kJ/mol, or 39%, in a few tests in MP2).", "thermal_terms": "Ideal gases at 1 bar, of rigid rotors with unscaled harmonic vibrations, each in one conformer. The entropy of modes under about 100 cm⁻¹ is damped by Grimme's formula. All the methods share these terms.", "rates": "Transition-state theory from the free reactants over each saddle, with Eckart's tunnelling. That is in series with their meeting, as hard spheres 5 Å across, and with the products' parting, by detailed balance with such a meeting (or for a single product, with its falling apart at kT/h). They're forward rates, in the limit of high pressure, with any complex in a steady state. An error of 10 kJ/mol changes one eightfold at 300 °C. The shared entropies' error can be tenfold too, and isn't in the spread."}, "known_errors": ["Against measurements on small molecules, ωB97M-V missed three of our five marks. Its reaction enthalpies are off by 7 kJ/mol on average (8%) in 27 cases with no transition metal, which passed, and by 20 (24%) in 14 with one, which missed. Its 16 rates of abstraction are off threefold on average, which passed. Its 12 other rates are off twentyfold, and their changes between like cases by 106%, which missed. The worst are its only two of transition metals: Ti(NMe2)4 with NH3 is ten million times too slow, for no known reason, and Fe(CO)4 with H2, which changes spin, 20,000 times too fast. Its 20 activation energies are off by 7 kJ/mol (42%), which missed. In that order CCSD(T), which lacks that Ti case, is off by 6%, 16%, elevenfold, eightfold and 21%. Four more cases have no calculated rate. Nearly all the rates are of silanes and germanes, and none is of Mo, W, Ru, Rh or Ir, nor of an exchange between centres, a silylation, an addition to an oxo or a transfer of O.", "In 47 random cases with a rate, most of them small, a separate search from other random starts gave one over ten times higher in 1 (2%), by 300,000 times, and over ten times lower in 2.", "DFT refines only the potential's lowest saddle for a stage, unless that fails. "], "molecules": {"Ta(CH3)3Cl2": {"spin": "singlet", "reacting_bonds": ["Ta–C 2.14 Å, order 1.10"], "charges_e": ["Ta +0.68"], "dipole_D": 0.05, "symmetry_number": 6}, "SiCl(CH3)3": {"spin": "singlet", "reacting_bonds": ["Si–Cl 2.08 Å, order 1.09"], "charges_e": ["Si +0.39"], "dipole_D": 2.32, "symmetry_number": 3}, "Ta(CH3)2Cl3": {"spin": "singlet", "reacting_bonds": ["Ta–Cl 2.32 Å, order 1.13"], "charges_e": ["Ta +0.65"], "dipole_D": 1.41, "symmetry_number": 2}, "Si(CH3)4": {"spin": "singlet", "reacting_bonds": ["Si–C 1.88 Å, order 1.12"], "charges_e": ["Si +0.39"], "dipole_D": 0.0, "symmetry_number": 12}}, "reaction_enthalpy_at_298_K_kJ_mol": {"ωB97M-V": -39.1, "PW6B95-D3(BJ)": -43.0, "PBE0-D3(BJ)": -42.0, "r²SCAN-D4": -43.5, "CCSD(T)": -42.9, "range": "4.4 kJ/mol, 10% of their mean size", "signs": "agree"}, "of_which_zero_point_kJ_mol": 4.1, "reaction_entropy_at_298_K_J_mol_K": -13.8, "ωB97M-V_reaction_free_energy_at_1_bar_kJ_mol": {"100 °C": -34.3, "200 °C": -33.4, "300 °C": -32.6, "400 °C": -31.9}, "paths": [{"whole_spin": "singlet", "tries": 128, "path": "The lowest found. A lower one may exist.", "stages": [{"saddle_between": "the reactants' complex and the products' complex, by descents on the potential, whose saddle is like this one", "imaginary_mode_cm-1": "212i", "enthalpy_over_the_free_reactants_at_298_K_kJ_mol": {"ωB97M-V": 158.2, "PW6B95-D3(BJ)": 151.1, "PBE0-D3(BJ)": 159.5, "r²SCAN-D4": 166.7, "range": "15.6 kJ/mol, 10% of their mean size", "signs": "agree"}, "of_which_zero_point_kJ_mol": 10.9, "entropy_at_298_K_J_mol_K": -204.0, "parting": ["Ta–C 2.24 Å, order 0.78", "Si–Cl 2.43 Å, order 0.56"], "forming": ["Ta–Cl 2.58 Å, order 0.53", "Si–C 2.40 Å, order 0.39"], "charge_on_the_first_reactants_atoms_e": -0.05, "structure_Å": "Ta 0.00 0.00 0.00; C 0.79 -0.54 2.02; H -0.24 -0.18 2.28; H 0.79 -1.64 2.05; H 1.34 -0.17 2.90; C 0.23 1.13 -1.82; H -0.38 0.55 -2.54; H -0.20 2.14 -1.73; H 1.26 1.19 -2.19; C -1.42 -1.63 -0.09; H -2.23 -1.55 0.65; H -0.94 -2.62 0.00; H -1.89 -1.58 -1.09; Cl -1.95 1.23 0.44; Cl 1.46 -1.49 -1.05; C 3.40 1.44 2.97; H 4.38 1.09 3.32; H 2.69 1.34 3.80; H 3.47 2.51 2.72; Si 2.91 0.44 1.47; C 3.81 0.97 -0.08; H 4.82 0.53 -0.06; H 3.31 0.61 -0.99; H 3.88 2.06 -0.13; C 3.50 -1.31 1.80; H 4.60 -1.27 1.75; H 3.16 -2.03 1.05; H 3.22 -1.68 2.80; Cl 1.20 2.09 0.92"}], "lowest_complexes_found": [{"what": "the reactants' complex", "enthalpy_over_the_free_reactants_at_298_K_kJ_mol": {"ωB97M-V": -15.6, "PW6B95-D3(BJ)": -16.4, "PBE0-D3(BJ)": -13.3, "r²SCAN-D4": -9.5, "range": "6.9 kJ/mol, 50% of their mean size", "signs": "agree"}, "entropy_at_298_K_J_mol_K": -161.3, "parting": ["Ta–C 2.15 Å, order 1.11", "Si–Cl 2.09 Å, order 1.00"], "forming": ["Ta–Cl 3.48 Å, order 0.11", "Si–C 4.41 Å, order 0.00"], "charge_on_the_first_reactants_atoms_e": -0.07}]}], "rates": {"°C": [100, 200, 300, 400], "log10_rate_constant_cm3_per_molecule_and_s": {"ωB97M-V": [-39.2, -34.3, -31.0, -28.7], "PW6B95-D3(BJ)": [-38.2, -33.5, -30.4, -28.2], "PBE0-D3(BJ)": [-39.4, -34.4, -31.2, -28.8], "r²SCAN-D4": [-40.4, -35.2, -31.8, -29.4], "range": [2.2, 1.7, 1.4, 1.2]}, "ωB97M-V_log10_chance_per_collision": [-29.6, -24.7, -21.5, -19.3], "ωB97M-V_limited_at_300_°C_by": "a saddle", "ωB97M-V_tunnelling_factor_at_the_highest_saddle": [1.0, 1.0, 1.0, 1.0]}, "run_times": ["search over shapes, conformers and spins, with the learned potential OrbMol-v2, 4 runs (12 to 17 atoms): 29 to 43 s each on 4 vCPUs (AMD EPYC).", "ωB97X-D3(BJ) relaxations and vibrations, and single points in four functionals, in PySCF, 4 runs (12 to 17 atoms): 279 to 556 s each on 8 vCPUs (AMD EPYC, Intel Xeon).", "search for a reaction's path, with the learned potential OrbMol-v2, 2 runs (29 atoms): 709 to 1,224 s each on 16 vCPUs (AMD EPYC, Intel Xeon).", "ωB97X-D3(BJ) saddle search and vibrations, and single points in four functionals, in PySCF (29 atoms): 3,208 s on 16 vCPUs (AMD EPYC).", "ωB97X-D3(BJ) relaxation of a complex, its vibrations, and single points in four functionals, in PySCF (29 atoms): 4,287 s on 16 vCPUs (AMD EPYC).", "CCSD(T) in a triple-zeta basis, and MP2 in that and a quadruple-zeta one, in PySCF, 4 runs (12 to 17 atoms): 504 to 2,307 s each on 16 vCPUs (AMD EPYC)."]}